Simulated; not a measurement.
{"series": "Pairs of Si on a site of C with a defect on a site of C in 4H-SiC, at the charge 0", "what_changes": "the partner", "about": "These values are gathered from the members' own records, and the series may have further members that aren't given here. A pair of members is compared in the methods that have both. The methods disagree on it if two put it in opposite orders, each by more than any stated margin, and it's otherwise too close to tell if one is within that margin. Signs are counted likewise. A percentage is null where the mean size is within the margin. Agreement between methods doesn't show that they're right.", "quantities": [{"quantity": "the relaxation volume, in Å³", "methods_and_checks": ["Plane-wave PAW DFT, from supercells' stresses, with each method on its own lattice. Against measurements, and as a share of their mean size, HSE06 missed the volumes of 12 dopants in Si, Ge, GaAs and diamond by 20% on average, the pressure shifts of 16 levels in Si, Ge, GaAs and InP by 19%, and the traceless dipoles of 6 defects in Si and diamond by 26%, with every clear sign right. Most of those levels' shifts are largely the band's own. No other host was checked, and so no oxide or nitride."], "members": [{"member": "B on a site of C", "HSE06": 19.1, "DD-r²SCAN": 19.3, "r²SCAN": 19.5}, {"member": "F on a site of C", "HSE06": 20.2, "DD-r²SCAN": 20.5, "r²SCAN": 20.8}, {"member": "O on a site of C", "HSE06": 16.8, "DD-r²SCAN": 17.1, "r²SCAN": 17.3}, {"member": "Si on a site of C", "HSE06": 30.6, "DD-r²SCAN": 30.9, "r²SCAN": 31.2}, {"member": "a vacancy of C", "HSE06": 12.3, "DD-r²SCAN": 12.8, "r²SCAN": 13.0}], "agreement": {"margin": 0.7, "all methods": {"on_each_member's_sign": {"agree": 5, "disagree": 0}, "on_each_pair's_order": {"agree": 10, "disagree": 0}}, "DD-r²SCAN against HSE06": {"on_each_member's_sign": {"agree": 5, "disagree": 0}, "on_each_pair's_order": {"agree": 10, "disagree": 0}, "mean_difference": 0.32, "mean_absolute_difference_as_percent_of_the_mean_size": 1.6, "mean_absolute_difference_in_changes_between_members_as_percent_of_their_mean_size": 1.5}, "r²SCAN against HSE06": {"on_each_member's_sign": {"agree": 5, "disagree": 0}, "on_each_pair's_order": {"agree": 10, "disagree": 0}, "mean_difference": 0.56, "mean_absolute_difference_as_percent_of_the_mean_size": 2.8, "mean_absolute_difference_in_changes_between_members_as_percent_of_their_mean_size": 1.8}}}]}